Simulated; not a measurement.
{"material": "R-3m CaGa₂As₂(10-14) on R-3 Te₄O₉(0001)", "family": "junctions of semiconductors and insulators", "design": {"substrate": "Te4O9", "film": "CaGa2As2", "fit": 1}, "method": "One abrupt interface between two stoichiometric slabs in vacuum, at 0 K, with the film strained to the substrate. Indices are on the axes of each space group's standard setting. Each crystal was relaxed beforehand in r²SCAN+rVV10 in VASP. The learned potential PET-MAD ranked its faces and endings, and with D3 chose the arrangement, and but for magnetic metals and some other magnets set the film's thinning and inner displacements and each slab's far face, which DFT holds as they are. r²SCAN+rVV10 in our DFT code (PAW, 480 eV, dipole correction) relaxed up to 6 Å on each side of the interface, and the same atoms of each slab alone, for up to three pairs of endings. The values are those of the pair with the highest work of separation less the cost of its two cuts, which is the potential's less what the bare slabs gain in DFT. Band edges are those of the unstrained bulk crystals in HSE06, plus any spin–orbit shift from r²SCAN in VASP, lined up by the atoms' potentials in each slab's middle, and followed to the interface along any field there.", "check_against_measurements": {"summary": "The valence offsets were compared with published measurements on 103 pairs, whatever face was measured, and the conduction offsets on 40, many of them derived from measured gaps. They were 0.91 and 0.93 eV off (root mean square). Half of the valence offsets were within 0.38 eV, but 19 missed by over 1 eV, and the worst by 3.9 eV. Sorted afterwards, those with a face that is said to be made neutral by a partly filled plane, or with a warning of a field, did no better than predicting no change, and those with a gap of over 6 eV were about 1.2 eV off. The work and the dipole are unchecked. About a fifth of the library was added after this comparison: most of its magnets, ordered alloys and semimetals, every crystal of over 24 atoms, and those with Pr, Nd or a noble gas.", "properties": {"valence offset": {"bar": "missed, with a mean error in a change of 0.92 eV, against a bar of 0.35 and 1.76 for predicting no change", "least_change_taken_as_resolved": "0.95 eV"}, "conduction offset": {"bar": "missed, with a mean error in a change of 0.70 eV, against a bar of 0.35 and 1.42 for predicting no change", "least_change_taken_as_resolved": "0.95 eV"}}}, "known_limit": "Our DFT code often warns that a k-mesh, which is shifted off Γ, lacks the crystal's symmetry. For 107 bulk crystals with that warning, the HSE06 gaps were within 0.1 eV of VASP's. Its effect on the slabs is untested.", "warnings": ["Only those faces of Te₄O₉ that have small cells were tried, so it may have one of lower energy.", "Nothing tests how far the two crystals would react in time, or whether this interface could be grown. Other faces, endings or oxygen contents can give very different values."], "caution": "Some of these results are doubtful; see the notes after them.", "substrate": {"formula": "Te4O9", "space_group": "R-3", "lattice_lengths_A": [9.298, 9.298, 14.438], "face": "(0001)", "cells_in_the_ending": 1, "outer_planes_before_relaxing": "Te₃O₃, O₆ at 0.5 Å, Te at 1.1 Å, Te at 1.6 Å", "on_the_relaxed_bare_face": "each element's outermost atom lies at a depth of 0.0 Å for O and 0.3 Å for Te", "hse06_gap_eV": 3.62, "r2scan_rvv10_gap_without_spin_orbit_coupling_eV": 2.86, "spin_orbit_coupling_included": true, "bare_ionisation_energy_eV": 7.43, "bare_electron_affinity_eV": 3.81}, "film": {"formula": "CaGa2As2", "space_group": "R-3m", "lattice_lengths_A": [3.976, 3.976, 24.89], "face": "(10-14)", "cells_in_the_ending": 1, "outer_planes_before_relaxing": "Ga, CaAs₂ at 0.6 Å, Ga at 1.2 Å", "on_the_relaxed_bare_face": "each element's outermost atom lies at a depth of 0.0 Å for As, 0.1 Å for Ga and 0.2 Å for Ca", "note": "The lattice lengths are the unstrained crystal's, and the bare levels the strained film's.", "hse06_gap_eV": 0.4, "r2scan_rvv10_gap_without_spin_orbit_coupling_eV": 0.18, "spin_orbit_coupling_included": true, "bare_ionisation_energy_eV": 3.22, "bare_electron_affinity_eV": 2.81}, "fit": "4 cells of CaGa₂As₂(10-14) on 2 of Te₄O₉(0001), with [20-2-1] along [11-20], in 149.7 Å² and 368 atoms; the film is strained by +1.3% and −1.9% in the plane and +0.3% along its normal", "values": {"valence_offset_eV": 3.27, "conduction_offset_eV": 0.06, "work_of_separation_J_per_m2": 0.78, "shortest_distance_across_A": 2.13, "interface_dipole_eV": -0.94, "alignment": "between types I and II, as the two conduction edges are nearly level"}, "standard_errors": {"valence_offset_eV": 0.2, "conduction_offset_eV": 0.2, "interface_dipole_eV": 0.2}, "definitions": {"valence_offset_eV": "The film's valence edge less the substrate's.", "conduction_offset_eV": "The film's conduction edge less the substrate's.", "work_of_separation_J_per_m2": "The energy to part the interface into two relaxed slabs, with the film still strained.", "shortest_distance_across_A": "The shortest distance between an atom of the substrate and one of the film.", "interface_dipole_eV": "How far joining raises the film's levels against the substrate's, from where a common vacuum level puts them.", "standard_errors": "Rough allowances for tied endings, a field in a slab, charge in r²SCAN's bands or a semimetal's gap on the k-mesh. They aren't statistical, and leave out the method's own error."}, "search": ["the learned potential PET-MAD, with D3's dispersion, relaxed 32 placings, and has a work of separation of 0.93 J/m² for this one", "Te₄O₉ ends, before relaxing and in one cell of its face, in Te₃O₃, O₆ at 0.5 Å, Te at 1.1 Å, Te at 1.6 Å", "CaGa₂As₂ ends, before relaxing and in one cell of its face, in Ga, CaAs₂ at 0.6 Å, Ga at 1.2 Å"], "other_endings": [], "bonding": "shortest distance across 2.13 Å (Ga–O, the film's atom first); contacts within 1.17 times their covalent radii and 0.7 Å of both atoms' shortest: Ga–O 0.7 per nm² at 2.13 Å, Ca–O 7.3 per nm² at 2.20–2.43 Å", "structure": {"cell_A": [[9.298, 0.0, 0.0], [0.0, 16.105, 0.0], [0.0, 0.0, 56.0]], "symbols": "O O O Te Te Te O O O O O O Te Te O O O O O O Te Te Te O O O O O O Te Te Te O O O O O O Te Te O O O O O O Te Te Te O O O O O O Te Te Te O O O O O O Te Te O O O O O O Te Te Te O O O O O O Te Te Te O O O O O O Te Te O O O O O O Te Te Te O O O O O O Te Te Te O O O O O O Te Te O O O O O O Te Te Te O O O O O O Te Te Te O O O O O O Te Te O O O O O O Te Te Te O O O O O O Te Te Te O O O O O O Te Te O O O O O O Te Te Te O O O O O O Te Te Te O O O O O O Te Te O O O O O O Te Te Te O O O Ga As Ca As Ga Ga As Ca As Ga Ga As Ca As Ga Ga As Ca As Ga Ga As Ca As Ga Ga As Ca As Ga Ga As Ca As Ga Ga As Ca As Ga Ga As Ca As Ga Ga As Ca As Ga Ga As Ca As Ga Ga As Ca As Ga Ga As Ca As Ga Ga As Ca As Ga Ga As Ca As Ga Ga As Ca As Ga Ga As Ca As Ga Ga As Ca As Ga Ga As Ca As Ga Ga As Ca As Ga Ga As Ca As Ga Ga As Ca As Ga Ga As Ca As Ga Ga As Ca As Ga Ga As Ca As Ga Ga As Ca As Ga Ga As Ca As Ga Ga As Ca As Ga Ga As Ca As Ga Ga As Ca As Ga Ga As Ca As Ga Ga As Ca As Ga", "substrate_atoms": 208, "positions_from_the_learned_potential_A": [[1.53, 0.21, 7.18], [4.07, 6.62, 7.18], [8.35, 1.22, 7.18], [7.19, 2.8, 7.46], [3.48, 0.42, 7.45], [3.28, 4.83, 7.45], [1.52, 5.61, 7.58], [8.75, 3.93, 7.58], [8.32, 6.56, 7.58], [2.5, 2.9, 7.96], [5.91, 4.44, 7.97], [5.54, 0.71, 7.97], [4.65, 8.06, 8.3], [0.0, 5.37, 8.79], [7.01, 2.43, 9.32], [3.24, 0.77, 9.31], [3.69, 4.86, 9.31], [3.14, 7.74, 9.51], [0.48, 1.47, 9.5], [5.68, 6.9, 9.5], [2.09, 2.48, 9.78], [5.75, 5.01, 9.79], [6.11, 0.57, 9.79], [7.77, 5.22, 9.92], [0.64, 6.77, 9.92], [0.9, 4.12, 9.92], [6.18, 2.83, 12.07], [4.01, 1.29, 12.07], [3.76, 3.94, 12.07], [2.55, 5.54, 12.24], [8.17, 3.08, 12.24], [7.88, 7.49, 12.24], [1.52, 0.26, 12.44], [4.11, 6.61, 12.44], [8.32, 1.18, 12.44], [7.03, 5.6, 12.74], [1.34, 7.22, 12.74], [0.93, 3.29, 12.74], [4.65, 2.68, 13.19], [4.65, 8.05, 13.62], [2.27, 5.13, 14.07], [7.96, 3.52, 14.07], [8.37, 7.45, 14.07], [3.13, 2.43, 14.37], [5.18, 4.13, 14.37], [5.63, 1.5, 14.37], [6.75, 5.2, 14.57], [1.12, 7.66, 14.57], [1.42, 3.25, 14.57], [3.12, 7.91, 14.74], [0.64, 1.4, 14.74], [5.54, 6.8, 14.74], [1.53, 5.51, 16.88], [8.66, 3.97, 16.88], [8.41, 6.62, 16.88], [2.55, 0.17, 17.05], [3.53, 5.76, 17.05], [7.88, 2.12, 17.05], [6.17, 2.94, 17.25], [4.11, 1.24, 17.25], [3.67, 3.87, 17.25], [7.03, 0.24, 17.55], [1.34, 1.85, 17.55], [5.58, 5.97, 17.55], [9.3, 5.37, 18.0], [4.65, 2.68, 18.44], [6.92, 7.82, 18.88], [3.31, 6.21, 18.88], [8.37, 2.08, 18.88], [7.78, 5.11, 19.18], [0.54, 6.81, 19.18], [0.98, 4.18, 19.18], [2.1, 7.88, 19.39], [1.12, 2.29, 19.39], [6.07, 5.93, 19.39], [3.12, 2.54, 19.55], [5.29, 4.08, 19.55], [5.54, 1.43, 19.55], [1.52, 0.08, 21.61], [4.04, 6.67, 21.76], [8.36, 1.32, 21.58], [7.14, 2.82, 21.85], [3.48, 0.36, 21.84], [3.26, 4.81, 21.82], [1.54, 5.67, 22.03], [8.75, 3.89, 22.09], [8.27, 6.54, 22.06], [2.36, 2.96, 22.4], [5.92, 4.62, 22.36], [5.59, 0.57, 22.47], [4.69, 8.08, 22.87], [0.04, 5.37, 23.2], [6.93, 2.55, 23.76], [3.21, 0.83, 23.69], [3.68, 4.84, 23.72], [3.17, 7.8, 24.11], [0.63, 1.58, 24.44], [5.7, 6.83, 24.17], [2.25, 2.56, 24.28], [5.65, 4.9, 24.2], [5.76, 0.62, 24.37], [7.8, 5.16, 24.46], [0.5, 6.84, 24.36], [0.92, 4.18, 24.44], [6.18, 8.26, 7.18], [8.72, 14.68, 7.18], [3.71, 9.28, 7.18], [2.54, 10.86, 7.46], [8.13, 8.48, 7.45], [7.93, 12.88, 7.45], [6.17, 13.66, 7.58], [4.1, 11.98, 7.58], [3.67, 14.62, 7.58], [7.15, 10.95, 7.96], [1.26, 12.5, 7.97], [0.89, 8.77, 7.97], [0.0, 0.0, 8.3], [4.65, 13.42, 8.79], [2.36, 10.48, 9.32], [7.89, 8.82, 9.31], [8.34, 12.92, 9.31], [7.79, 15.79, 9.51], [5.13, 9.52, 9.5], [1.03, 14.96, 9.5], [6.74, 10.54, 9.78], [1.11, 13.06, 9.79], [1.46, 8.62, 9.79], [3.12, 13.27, 9.92], [5.28, 14.83, 9.92], [5.55, 12.17, 9.92], [1.53, 10.88, 12.07], [8.66, 9.34, 12.07], [8.41, 11.99, 12.07], [7.19, 13.59, 12.24], [3.53, 11.13, 12.24], [3.23, 15.54, 12.24], [6.17, 8.31, 12.44], [8.76, 14.66, 12.44], [3.67, 9.24, 12.44], [2.38, 13.66, 12.74], [5.99, 15.27, 12.74], [5.58, 11.34, 12.74], [9.3, 10.74, 13.19], [9.3, 16.1, 13.62], [6.92, 13.18, 14.07], [3.31, 11.57, 14.07], [3.72, 15.5, 14.07], [7.78, 10.48, 14.37], [0.54, 12.18, 14.37], [0.98, 9.55, 14.37], [2.1, 13.25, 14.57], [5.77, 15.71, 14.57], [6.07, 11.3, 14.57], [7.77, 15.96, 14.74], [5.29, 9.45, 14.74], [0.89, 14.85, 14.74], [6.18, 13.57, 16.88], [4.01, 12.02, 16.88], [3.76, 14.67, 16.88], [7.19, 8.22, 17.05], [8.17, 13.81, 17.05], [3.23, 10.17, 17.05], [1.52, 10.99, 17.25], [8.76, 9.29, 17.25], [8.32, 11.92, 17.25], [2.38, 8.29, 17.55], [5.99, 9.9, 17.55], [0.93, 14.02, 17.55], [4.65, 13.42, 18.0], [9.3, 10.74, 18.44], [2.27, 15.87, 18.88], [7.96, 14.26, 18.88], [3.72, 10.14, 18.88], [3.13, 13.16, 19.18], [5.18, 14.86, 19.18], [5.63, 12.24, 19.18], [6.75, 15.93, 19.39], [5.77, 10.34, 19.39], [1.42, 13.99, 19.39], [7.77, 10.59, 19.55], [0.64, 12.13, 19.55], [0.89, 9.48, 19.55], [6.22, 8.16, 21.76], [8.57, 14.6, 21.6], [3.81, 9.34, 21.75], [2.59, 10.97, 21.82], [8.21, 8.46, 21.85], [7.77, 12.79, 21.82], [6.17, 13.75, 22.35], [4.19, 11.97, 22.2], [3.6, 14.58, 22.19], [6.78, 10.94, 22.35], [1.43, 12.59, 22.41], [0.97, 8.62, 22.32], [9.23, 16.06, 22.7], [4.58, 13.43, 23.44], [2.29, 10.49, 23.68], [8.0, 8.88, 23.74], [8.35, 12.56, 23.63], [7.51, 0.03, 24.65], [5.27, 9.45, 24.19], [0.83, 14.63, 24.31], [6.78, 10.67, 24.22], [1.15, 12.79, 24.3], [1.47, 8.69, 24.17], [3.09, 13.12, 24.57], [5.06, 14.88, 24.61], [5.5, 12.18, 24.68], [5.02, 1.91, 48.77], [3.6, 3.92, 48.82], [1.41, 1.91, 48.65], [8.63, 16.0, 48.68], [7.35, 1.91, 48.08], [3.4, 15.99, 46.25], [1.99, 1.9, 45.73], [9.09, 3.92, 45.69], [6.93, 1.9, 45.55], [5.51, 3.91, 45.05], [1.77, 1.91, 43.23], [0.35, 3.92, 42.72], [7.47, 1.89, 42.64], [5.29, 15.97, 42.56], [3.87, 1.87, 42.05], [0.13, 16.01, 40.21], [8.01, 1.91, 39.7], [5.83, 3.91, 39.62], [3.65, 1.88, 39.54], [2.23, 3.89, 39.03], [7.79, 1.91, 37.19], [6.38, 3.92, 36.67], [4.2, 1.89, 36.6], [2.02, 15.97, 36.52], [0.6, 1.87, 36.0], [6.16, 16.01, 34.17], [4.74, 1.91, 33.65], [2.56, 3.91, 33.58], [0.38, 1.88, 33.5], [8.26, 3.89, 32.98], [4.55, 1.9, 31.13], [3.15, 3.9, 30.57], [0.93, 1.9, 30.5], [8.07, 15.97, 30.53], [6.71, 1.9, 30.03], [2.62, 16.0, 28.09], [1.16, 1.85, 27.67], [8.45, 3.06, 25.47], [6.34, 1.99, 27.58], [4.8, 3.9, 27.67], [5.02, 13.99, 48.77], [3.6, 16.0, 48.82], [1.41, 13.99, 48.65], [8.63, 11.97, 48.68], [7.35, 13.99, 48.08], [3.4, 11.97, 46.25], [1.99, 13.98, 45.73], [9.09, 16.0, 45.69], [6.93, 13.98, 45.55], [5.51, 15.99, 45.05], [1.77, 13.99, 43.23], [0.35, 16.0, 42.72], [7.47, 13.97, 42.64], [5.29, 11.95, 42.56], [3.87, 13.95, 42.05], [0.13, 11.98, 40.21], [8.01, 13.98, 39.7], [5.83, 15.98, 39.62], [3.65, 13.96, 39.54], [2.23, 15.96, 39.03], [7.79, 13.99, 37.19], [6.38, 16.0, 36.67], [4.2, 13.97, 36.6], [2.02, 11.95, 36.52], [0.6, 13.95, 36.0], [6.16, 11.98, 34.17], [4.74, 13.98, 33.65], [2.56, 15.98, 33.58], [0.38, 13.96, 33.5], [8.26, 15.96, 32.98], [4.54, 13.95, 31.12], [3.14, 15.99, 30.65], [0.95, 13.98, 30.53], [8.03, 11.93, 30.53], [6.67, 13.98, 29.95], [2.78, 11.9, 27.96], [1.38, 13.9, 27.7], [9.2, 15.77, 26.03], [6.53, 14.06, 27.47], [5.02, 16.0, 27.57], [5.02, 9.96, 48.77], [3.6, 11.97, 48.82], [1.41, 9.96, 48.65], [8.63, 7.95, 48.68], [7.35, 9.96, 48.08], [3.4, 7.94, 46.25], [1.99, 9.96, 45.73], [9.09, 11.97, 45.69], [6.93, 9.95, 45.55], [5.51, 11.97, 45.05], [1.77, 9.97, 43.23], [0.35, 11.97, 42.72], [7.47, 9.94, 42.64], [5.29, 7.92, 42.56], [3.87, 9.92, 42.05], [0.13, 7.95, 40.21], [8.01, 9.96, 39.7], [5.83, 11.96, 39.62], [3.65, 9.93, 39.54], [2.23, 11.94, 39.03], [7.79, 9.97, 37.19], [6.38, 11.97, 36.67], [4.2, 9.94, 36.6], [2.02, 7.92, 36.52], [0.6, 9.92, 36.0], [6.16, 7.95, 34.17], [4.74, 9.96, 33.65], [2.56, 11.96, 33.58], [0.38, 9.93, 33.5], [8.26, 11.94, 32.98], [4.53, 9.94, 31.12], [3.16, 11.94, 30.58], [0.98, 9.91, 30.41], [8.08, 7.93, 30.54], [6.66, 9.88, 29.95], [2.45, 7.85, 27.97], [1.33, 9.98, 27.5], [8.54, 11.91, 27.65], [6.4, 9.8, 27.44], [5.1, 12.03, 27.06], [5.02, 5.93, 48.77], [3.6, 7.95, 48.82], [1.41, 5.94, 48.65], [8.63, 3.92, 48.68], [7.35, 5.94, 48.08], [3.4, 3.92, 46.25], [1.99, 5.93, 45.73], [9.09, 7.94, 45.69], [6.93, 5.93, 45.55], [5.51, 7.94, 45.05], [1.77, 5.94, 43.23], [0.35, 7.94, 42.72], [7.47, 5.92, 42.64], [5.29, 3.89, 42.56], [3.87, 5.9, 42.05], [0.13, 3.93, 40.21], [8.01, 5.93, 39.7], [5.83, 7.93, 39.62], [3.65, 5.91, 39.54], [2.23, 7.91, 39.03], [7.79, 5.94, 37.19], [6.38, 7.94, 36.67], [4.2, 5.92, 36.6], [2.02, 3.89, 36.52], [0.6, 5.9, 36.0], [6.16, 3.93, 34.17], [4.74, 5.93, 33.65], [2.56, 7.93, 33.58], [0.38, 5.91, 33.5], [8.26, 7.91, 32.98], [4.54, 5.91, 31.14], [3.15, 7.92, 30.6], [0.94, 5.91, 30.47], [8.08, 3.9, 30.54], [6.71, 5.92, 30.07], [2.37, 3.99, 27.93], [0.99, 5.95, 27.62], [7.82, 7.29, 25.52], [6.26, 5.87, 27.65], [4.85, 7.87, 27.59]], "relaxed_positions_A": [[1.53, 0.21, 7.18], [4.07, 6.62, 7.18], [8.35, 1.22, 7.18], [7.19, 2.8, 7.46], [3.48, 0.42, 7.45], [3.28, 4.83, 7.45], [1.52, 5.61, 7.58], [8.75, 3.93, 7.58], [8.32, 6.56, 7.58], [2.5, 2.9, 7.96], [5.91, 4.44, 7.97], [5.54, 0.71, 7.97], [4.65, 8.06, 8.3], [0.0, 5.37, 8.79], [7.01, 2.43, 9.32], [3.24, 0.77, 9.31], [3.69, 4.86, 9.31], [3.14, 7.74, 9.51], [0.48, 1.47, 9.5], [5.68, 6.9, 9.5], [2.09, 2.48, 9.78], [5.75, 5.01, 9.79], [6.11, 0.57, 9.79], [7.77, 5.22, 9.92], [0.64, 6.77, 9.92], [0.9, 4.12, 9.92], [6.18, 2.83, 12.07], [4.01, 1.29, 12.07], [3.76, 3.94, 12.07], [2.55, 5.54, 12.24], [8.17, 3.08, 12.24], [7.88, 7.49, 12.24], [1.52, 0.26, 12.44], [4.11, 6.61, 12.44], [8.32, 1.18, 12.44], [7.03, 5.6, 12.74], [1.34, 7.22, 12.74], [0.93, 3.29, 12.74], [4.65, 2.68, 13.19], [4.65, 8.05, 13.62], [2.27, 5.13, 14.07], [7.96, 3.52, 14.07], [8.37, 7.45, 14.07], [3.13, 2.43, 14.37], [5.18, 4.13, 14.37], [5.63, 1.5, 14.37], [6.75, 5.2, 14.57], [1.12, 7.66, 14.57], [1.42, 3.25, 14.57], [3.12, 7.91, 14.74], [0.64, 1.4, 14.74], [5.54, 6.8, 14.74], [1.53, 5.51, 16.88], [8.66, 3.97, 16.88], [8.41, 6.62, 16.88], [2.55, 0.17, 17.05], [3.53, 5.76, 17.05], [7.88, 2.12, 17.05], [6.17, 2.94, 17.25], [4.11, 1.24, 17.25], [3.67, 3.87, 17.25], [7.03, 0.24, 17.55], [1.34, 1.85, 17.55], [5.58, 5.97, 17.55], [9.3, 5.37, 18.0], [4.65, 2.68, 18.44], [6.92, 7.82, 18.88], [3.31, 6.21, 18.88], [8.37, 2.08, 18.88], [7.78, 5.11, 19.18], [0.54, 6.81, 19.18], [0.98, 4.18, 19.18], [2.1, 7.88, 19.39], [1.12, 2.29, 19.39], [6.07, 5.93, 19.39], [3.12, 2.54, 19.55], [5.29, 4.08, 19.55], [5.54, 1.43, 19.55], [1.51, 0.05, 21.68], [3.85, 6.68, 21.54], [8.39, 1.34, 21.52], [7.16, 2.83, 21.92], [3.48, 0.35, 21.99], [3.28, 4.88, 21.86], [1.51, 5.62, 22.11], [8.76, 3.88, 22.13], [8.22, 6.49, 22.15], [2.42, 2.84, 22.5], [5.95, 4.6, 22.52], [5.58, 0.57, 22.56], [4.66, 8.03, 22.88], [0.02, 5.34, 23.27], [7.05, 2.42, 23.79], [3.19, 0.75, 23.83], [3.69, 4.95, 23.75], [3.02, 7.85, 24.19], [0.69, 1.55, 24.56], [5.73, 6.6, 24.8], [2.28, 2.55, 24.35], [5.61, 4.81, 24.38], [5.82, 0.63, 24.46], [7.84, 5.04, 24.53], [0.43, 6.81, 24.4], [0.95, 4.14, 24.45], [6.18, 8.26, 7.18], [8.72, 14.68, 7.18], [3.71, 9.28, 7.18], [2.54, 10.86, 7.46], [8.13, 8.48, 7.45], [7.93, 12.88, 7.45], [6.17, 13.66, 7.58], [4.1, 11.98, 7.58], [3.67, 14.62, 7.58], [7.15, 10.95, 7.96], [1.26, 12.5, 7.97], [0.89, 8.77, 7.97], [0.0, 0.0, 8.3], [4.65, 13.42, 8.79], [2.36, 10.48, 9.32], [7.89, 8.82, 9.31], [8.34, 12.92, 9.31], [7.79, 15.79, 9.51], [5.13, 9.52, 9.5], [1.03, 14.96, 9.5], [6.74, 10.54, 9.78], [1.11, 13.06, 9.79], [1.46, 8.62, 9.79], [3.12, 13.27, 9.92], [5.28, 14.83, 9.92], [5.55, 12.17, 9.92], [1.53, 10.88, 12.07], [8.66, 9.34, 12.07], [8.41, 11.99, 12.07], [7.19, 13.59, 12.24], [3.53, 11.13, 12.24], [3.23, 15.54, 12.24], [6.17, 8.31, 12.44], [8.76, 14.66, 12.44], [3.67, 9.24, 12.44], [2.38, 13.66, 12.74], [5.99, 15.27, 12.74], [5.58, 11.34, 12.74], [9.3, 10.74, 13.19], [9.3, 16.1, 13.62], [6.92, 13.18, 14.07], [3.31, 11.57, 14.07], [3.72, 15.5, 14.07], [7.78, 10.48, 14.37], [0.54, 12.18, 14.37], [0.98, 9.55, 14.37], [2.1, 13.25, 14.57], [5.77, 15.71, 14.57], [6.07, 11.3, 14.57], [7.77, 15.96, 14.74], [5.29, 9.45, 14.74], [0.89, 14.85, 14.74], [6.18, 13.57, 16.88], [4.01, 12.02, 16.88], [3.76, 14.67, 16.88], [7.19, 8.22, 17.05], [8.17, 13.81, 17.05], [3.23, 10.17, 17.05], [1.52, 10.99, 17.25], [8.76, 9.29, 17.25], [8.32, 11.92, 17.25], [2.38, 8.29, 17.55], [5.99, 9.9, 17.55], [0.93, 14.02, 17.55], [4.65, 13.42, 18.0], [9.3, 10.74, 18.44], [2.27, 15.87, 18.88], [7.96, 14.26, 18.88], [3.72, 10.14, 18.88], [3.13, 13.16, 19.18], [5.18, 14.86, 19.18], [5.63, 12.24, 19.18], [6.75, 15.93, 19.39], [5.77, 10.34, 19.39], [1.42, 13.99, 19.39], [7.77, 10.59, 19.55], [0.64, 12.13, 19.55], [0.89, 9.48, 19.55], [6.24, 8.2, 21.53], [8.55, 14.66, 21.6], [3.83, 9.36, 21.79], [2.64, 10.97, 21.94], [8.12, 8.4, 21.81], [7.75, 12.83, 21.91], [6.18, 13.78, 22.49], [4.23, 11.98, 22.37], [3.63, 14.58, 22.32], [6.85, 11.01, 22.44], [1.48, 12.62, 22.46], [0.93, 8.68, 22.39], [9.2, 16.08, 22.7], [4.6, 13.45, 23.57], [2.26, 10.52, 23.76], [7.82, 8.8, 23.71], [8.42, 12.71, 23.67], [7.51, -0.01, 24.84], [5.23, 9.6, 24.3], [0.9, 14.71, 24.28], [6.79, 10.58, 24.29], [1.16, 12.86, 24.32], [1.39, 8.72, 24.22], [3.11, 13.13, 24.68], [5.07, 14.91, 24.71], [5.56, 12.26, 24.83], [5.05, 1.89, 48.85], [3.62, 3.9, 48.9], [1.43, 1.89, 48.73], [8.65, 15.98, 48.76], [7.37, 1.89, 48.16], [3.43, 15.98, 46.32], [2.02, 1.89, 45.8], [9.12, 3.9, 45.77], [6.95, 1.89, 45.63], [5.54, 3.9, 45.13], [1.79, 1.9, 43.31], [0.37, 3.9, 42.8], [7.49, 1.88, 42.72], [5.31, 15.96, 42.64], [3.89, 1.86, 42.13], [0.16, 15.99, 40.29], [8.04, 1.89, 39.77], [5.86, 3.89, 39.7], [3.68, 1.86, 39.62], [2.26, 3.87, 39.1], [7.82, 1.9, 37.27], [6.4, 3.9, 36.75], [4.22, 1.88, 36.68], [2.04, 15.96, 36.6], [0.62, 1.86, 36.08], [6.18, 15.99, 34.25], [4.77, 1.89, 33.73], [2.59, 3.89, 33.65], [0.41, 1.86, 33.58], [8.29, 3.87, 33.06], [4.56, 1.88, 31.23], [3.15, 3.89, 30.69], [0.92, 1.86, 30.6], [8.05, 15.94, 30.61], [6.72, 1.88, 30.09], [2.64, 15.98, 28.23], [1.25, 1.87, 27.77], [8.51, 3.04, 25.54], [6.39, 1.92, 27.65], [4.9, 3.86, 27.77], [5.05, 13.97, 48.85], [3.62, 15.98, 48.9], [1.43, 13.97, 48.73], [8.65, 11.96, 48.76], [7.37, 13.97, 48.16], [3.43, 11.95, 46.32], [2.02, 13.97, 45.8], [9.12, 15.98, 45.77], [6.95, 13.96, 45.63], [5.54, 15.98, 45.13], [1.79, 13.98, 43.31], [0.37, 15.98, 42.8], [7.49, 13.96, 42.72], [5.31, 11.93, 42.64], [3.89, 13.94, 42.13], [0.16, 11.96, 40.29], [8.04, 13.97, 39.77], [5.86, 15.97, 39.7], [3.68, 13.94, 39.62], [2.26, 15.95, 39.1], [7.82, 13.98, 37.27], [6.4, 15.98, 36.75], [4.22, 13.96, 36.68], [2.04, 11.93, 36.6], [0.62, 13.94, 36.08], [6.18, 11.96, 34.25], [4.77, 13.97, 33.73], [2.59, 15.97, 33.65], [0.41, 13.94, 33.58], [8.29, 15.95, 33.06], [4.56, 13.93, 31.23], [3.16, 15.96, 30.73], [0.94, 13.95, 30.59], [8.03, 11.91, 30.58], [6.67, 13.94, 30.01], [2.84, 11.9, 28.08], [1.42, 13.9, 27.74], [9.35, 15.83, 26.02], [6.51, 14.02, 27.55], [5.03, 15.96, 27.66], [5.05, 9.94, 48.85], [3.62, 11.96, 48.9], [1.43, 9.95, 48.73], [8.65, 7.93, 48.76], [7.37, 9.95, 48.16], [3.43, 7.93, 46.32], [2.02, 9.94, 45.8], [9.12, 11.95, 45.77], [6.95, 9.94, 45.63], [5.54, 11.95, 45.13], [1.79, 9.95, 43.31], [0.37, 11.96, 42.8], [7.49, 9.93, 42.72], [5.31, 7.9, 42.64], [3.89, 9.91, 42.13], [0.16, 7.94, 40.29], [8.04, 9.94, 39.77], [5.86, 11.94, 39.7], [3.68, 9.92, 39.62], [2.26, 11.92, 39.1], [7.82, 9.95, 37.27], [6.4, 11.96, 36.75], [4.22, 9.93, 36.68], [2.04, 7.9, 36.6], [0.62, 9.91, 36.08], [6.18, 7.94, 34.25], [4.77, 9.94, 33.73], [2.59, 11.94, 33.65], [0.41, 9.92, 33.58], [8.29, 11.92, 33.06], [4.55, 9.93, 31.22], [3.18, 11.94, 30.65], [0.97, 9.91, 30.52], [8.06, 7.92, 30.6], [6.64, 9.88, 29.97], [2.5, 7.86, 28.16], [1.42, 9.97, 27.6], [8.57, 11.89, 27.64], [6.33, 9.85, 27.49], [5.07, 12.07, 26.9], [5.05, 5.92, 48.85], [3.62, 7.93, 48.9], [1.43, 5.92, 48.73], [8.65, 3.91, 48.76], [7.37, 5.92, 48.16], [3.43, 3.9, 46.32], [2.02, 5.91, 45.8], [9.12, 7.93, 45.77], [6.95, 5.91, 45.63], [5.54, 7.92, 45.13], [1.79, 5.93, 43.31], [0.37, 7.93, 42.8], [7.49, 5.9, 42.72], [5.31, 3.88, 42.64], [3.89, 5.88, 42.13], [0.16, 3.91, 40.29], [8.04, 5.92, 39.77], [5.86, 7.92, 39.7], [3.68, 5.89, 39.62], [2.26, 7.9, 39.1], [7.82, 5.93, 37.27], [6.4, 7.93, 36.75], [4.22, 5.9, 36.68], [2.04, 3.88, 36.6], [0.62, 5.88, 36.08], [6.18, 3.91, 34.25], [4.77, 5.92, 33.73], [2.59, 7.92, 33.65], [0.41, 5.89, 33.58], [8.29, 7.9, 33.06], [4.53, 5.9, 31.25], [3.15, 7.91, 30.68], [0.92, 5.9, 30.53], [8.07, 3.88, 30.62], [6.7, 5.9, 30.17], [2.47, 3.95, 28.15], [1.16, 5.92, 27.61], [7.77, 7.21, 25.54], [6.34, 5.82, 27.78], [4.9, 7.81, 27.57]], "largest_force_eV_per_A": 0.062}, "notes_on_the_results": {"warnings": ["In r²SCAN's narrower gaps the two crystals' bands overlap, so charge that passes between them may make the offsets too small.", "The joined cell has rearranged, moving an atom of Ca in CaGa₂As₂ by 2.3 Å, and another search could end elsewhere.", "The crystals have begun to react or mix, and the values include that. These atoms have lost at least half of their shortest bonds to their own crystal, and are bonded to the other: 3 O of Te₄O₉ (from Te to Ca) and 1 Ca of CaGa₂As₂ (from As to O)."]}, "run_times": ["structure search with the learned potential PET-MAD and D3 (368 atoms): 1,449 s on 16 vCPUs (AMD EPYC).", "r²SCAN+rVV10 potentials and edges of a bulk crystal in our DFT code, 2 runs (5 to 26 atoms): 6 to 13 s each on 16 vCPUs (AMD EPYC).", "HSE06 band edges of a bulk crystal in our DFT code (26 atoms): 14 s on 60 vCPUs (Intel Xeon).", "HSE06 band edges of a bulk crystal in our DFT code (5 atoms): 18 s on 16 vCPUs (AMD EPYC).", "r²SCAN+rVV10 relaxation of a slab in our DFT code, 2 runs (368 atoms): 1,269 to 3,782 s each on 60 vCPUs (Intel Xeon).", "r²SCAN+rVV10 single point of a slab in our DFT code (368 atoms): 458 s on 60 vCPUs (Intel Xeon).", "r²SCAN+rVV10 relaxation of a slab in our DFT code, 2 runs (160 to 208 atoms): 290 to 1,207 s each on 16 vCPUs (Intel Xeon).", "r²SCAN+rVV10 single point of a slab in our DFT code, 2 runs (160 to 208 atoms): 184 to 211 s each on 16 vCPUs (Intel Xeon)."]}